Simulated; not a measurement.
{"formula": "Sr2Rh4GeBi3", "space_group": "P-4m2", "property": "magnetic ground state among collinear orders", "method": {"name": "r²SCAN", "program": "dft", "known_error": "On metals with no moment on V to Ni or in an f shell in our tests, it told rightly whether a magnet has a net moment or is an antiferromagnet in 4 of 7, gave moments to 7 of 18 that have no magnetic order, and made weak magnets' moments several times too large. Its competing phases and elements may have used any of our builds. Put on one zero, their energies agreed within 0.13 meV per atom in nine of ten, but about one magnetic run in fifty ended in another state."}, "notes": ["The moments are spins alone, and a site's is that within a sphere whose radius is about 0.4 of its atom's shortest bond.", "A label such as Rh1 counts that element's sites, in the structure's order.", "The values with spin–orbit coupling rest on a further run, with no atom moved and the spins started along c. All the others leave it out.", "The polarisation is averaged over about 0.1 eV."], "caution": "Some of these results are doubtful; see the notes after them.", "structure": {"cell": {"a": 4.583, "c": 10.836}, "sites": [["Sr", "2g", 0, 0.5, 0.2572], ["Rh", "1a", 0, 0, 0], ["Rh", "1b", 0.5, 0.5, 0], ["Rh", "2g", 0, 0.5, 0.6172], ["Ge", "1c", 0.5, 0.5, 0.5], ["Bi", "1d", 0, 0, 0.5], ["Bi", "2g", 0, 0.5, 0.8667]], "relaxed_in": "r²SCAN", "starting_structure": "a guess, made by putting other elements into a known structure and scaling its cell"}, "values": {"magnetic_order": "ferromagnetic", "kind_of_order_is_decided_in_this_method": false, "net_moment_μB_per_formula_unit": 0.47, "magnetisation_T": 0.024, "site_moments_μB": {"Rh1": 0.23, "Rh2": 0.23}, "spin_polarisation_at_fermi_level_percent": 11, "with_spin_orbit": {"sizes_of_spin_moments_μB": {"Rh": {"from": 0.0, "to": 0.21}}, "net_spin_moment_μB_per_formula_unit": 0.46}, "without_it_on_the_same_k_points": {"sizes_of_spin_moments_μB": {"Rh": {"from": 0.0, "to": 0.23}}, "net_spin_moment_μB_per_formula_unit": 0.49}, "list_of_orders": [{"order": "parallel spins", "energy_meV_per_magnetic_atom": 0}, {"order": "spins opposed in all of the Rh1–Rh1 pairs at 10.84 Å", "energy_meV_per_magnetic_atom": 0.4}, {"order": "no moments", "energy_meV_per_magnetic_atom": 4.9}]}, "ground_state": {"method": "r²SCAN", "program": "dft", "energy_above_hull_meV_per_atom": 96}, "notes_on_the_results": {"notes": ["By their coarse meshes of k-points, the list's energies can be several meV off.", "The magnetic order is undecided, since the lowest states are too close to rank with confidence. One of them has opposed spins and no net moment, and the values are for another. DFT often gives a metal weak moments that the real one lacks, so this one's may not be real.", "This is the lowest state found from 12 collinear starts. The list's distances and energies, per magnetic atom, are from rougher runs with fewer k-points, on the structure relaxed from parallel spins. With the full k-points, and relaxed only where that promised a gain, the best other state lies 0.2 meV per magnetic atom higher. The atoms that count as magnetic here are half of the Rh."]}}